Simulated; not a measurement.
{"formula": "LaAuGa3", "space_group": "I-4m2", "property": "plasma frequency and Fermi velocity", "method": {"name": "r²SCAN", "program": "The DFT code and BoltzTraP2 26.3.1", "known_error": "In our tests on 28 metals, its plasma frequencies missed the measured ones by 13% in the median and were mostly too high, most of all in the magnets Fe and FeSn, at 1.7 and 2.6 times the measured."}, "notes": ["BoltzTraP2 interpolated the bands from 444 irreducible k-points. The sums over the Fermi surface are at 300 K, without spin–orbit coupling. The plasma frequency is Drude's, unscreened. All electrons are taken to have one mean free path λ, which isn't calculated. Correlations that make electrons heavier are left out."], "values": {"plasma_frequency_eV": 4.58, "rms_fermi_velocity_1e5_m_per_s": 7.7, "resistivity_times_mean_free_path_1e-16_ohm_m2": 19.0, "lowest_plasma_frequency_eV": 3.77, "highest_plasma_frequency_eV": 4.94, "resistivity_times_mean_free_path_along_best_axis_1e-16_ohm_m2": 17.8, "resistivity_times_mean_free_path_along_worst_axis_1e-16_ohm_m2": 22.1}, "structure": {"cell": {"a": 4.342, "c": 10.769}, "sites": [["La", "2a", 0, 0, 0], ["Au", "2c", 0, 0.5, 0.25], ["Ga", "2d", 0, 0.5, 0.75], ["Ga", "4e", 0, 0, 0.3845]], "relaxed_in": "r²SCAN", "starting_structure": "a guess, made by putting other elements into another crystal's structure, and relaxing or resizing it with learned potentials"}, "ground_state": {"method": "r²SCAN", "program": "dft", "energy_above_hull_meV_per_atom": 27, "magnetic_order": "none"}, "notes_on_the_results": {"notes": ["The plasma frequency is 4.94 eV in the ab plane and 3.77 along c, with a root mean square of 4.58. On their own k-mesh, these sums have 0.27 states per eV and atom at the Fermi level.", "The resistivity times λ is 17.8 × 10⁻¹⁶ Ω m² in the ab plane and 22.1 along c, with a harmonic mean of 19.0.", "The remaining notes are on the crystal's structure and ground state.", "The crystal lies 27 meV per atom above another structure of this formula, one built by analogy with a form of PrAuGa₃, in space group I4mm."]}, "run_times": {"this_property": ["r²SCAN single point with band energies, 4 runs (5 atoms, 512 k-points): from 16 s (bands at 89 k-points) to 59 s (bands at 320 k-points) on 4 vCPUs (Intel Xeon), summing to 2.2 min.", "r²SCAN single point with band energies (5 atoms, 512 k-points, bands at 444 k-points): 25 s on 16 vCPUs (Intel Xeon).", "BoltzTraP2, band interpolation and Boltzmann transport, 3 runs (5 atoms, 3 bands): from 8 s (89 irreducible k-points) to 8 s (444 irreducible k-points) on 4 vCPUs (Intel Xeon), summing to 24 s.", "Together these used 17 vCPU-minutes."]}}